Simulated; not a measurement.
{"formula": "NiPt3Al2", "space_group": "Cmmm", "property": "Bader charges", "method": {"name": "r²SCAN, with Bader's analysis of the density", "program": "our DFT code", "known_error": "In our tests on over 100 crystals, our DFT code's and VASP's mean charges of an element differed by 0.01 e in the median, and by about 0.3 e at most, in perchlorates, where our DFT code's match a calculation with all the electrons."}, "notes": ["Sites are numbered by element in the order of the structure's list, and are given only where an element's atoms differ by 0.05 e or more.", "A Bader charge is not an oxidation state: in a salt it's usually smaller, and in an alloy it also counts how the atoms share the space.", "Our own script averages the atoms' charges, and gives any maximum of the density on a bond between two like atoms of a non-metal or metalloid to those atoms.", "Electrons between the atoms, as in an electride, count as an atom's unless the density has a maximum there.", "The values leave out spin–orbit coupling."], "values": {"mean_charges_e": {"Ni": 0.11, "Pt": -1.48, "Al": 2.16}, "charges_of_unlike_sites_e": {"Pt1": -1.33, "Pt2": -1.55}, "mean_basin_volumes_Å3": {"Ni": 10.8, "Pt": 20.6, "Al": 5.0}}, "structure": {"cell": {"a": 3.903, "b": 11.834, "c": 3.57}, "sites": [["Ni", "2a", 0, 0, 0], ["Pt", "2c", 0.5, 0, 0.5], ["Pt", "4j", 0, 0.1674, 0.5], ["Al", "4i", 0, 0.3419, 0]], "relaxed_in": "r²SCAN", "starting_structure": "a guess, made by putting other elements into another crystal's structure, and relaxing or resizing it with learned potentials"}, "ground_state": {"method": "r²SCAN", "program": "our DFT code", "energy_above_hull_meV_per_atom": 2, "magnetic_order": "none"}, "run_times": {"this_property": ["Our DFT code, r²SCAN single point with Bader charges (6 atoms, 1,080 k-points): 26 s on 4 vCPUs (AMD EPYC)."]}}